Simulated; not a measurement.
{"series": "Thermal ALD on TiN(100) from Ti(CH3)2Cp2", "what_changes": "the co-reactant", "about": "These values are gathered from the members' own records, and the series may have further members that aren't given here. A pair of members is compared in the methods that have both. The methods disagree on it if two put it in opposite orders, each by more than any stated margin, and it's otherwise too close to tell if one is within that margin. Signs are counted likewise. A percentage is null where the mean size is within the margin. Agreement between methods doesn't show that they're right.", "quantities": [{"quantity": "the lowest temperature at which the film grows, limited or not, in K", "methods_and_checks": ["Our own mean-field simulations of thermal ALD on one face of the film, every 25 °C from 50 to 650 °C, with rate constants from plane-wave DFT: rev-vdW-DF2's structures and vibrations, and each functional's single points. Doses are 10 Pa of the precursor for 2 s and 100 Pa of each co-reactant for 10 s. optB88-vdW is close kin to rev-vdW-DF2, and RPBE has no dispersion, which can give a molecule a false barrier to landing. The model has only the film's own surface and buries free carbon only where a quantity says so, so it can miss the decomposition that ends a real window. It assumes that by-products never return, so that an uphill cycle can run, that a dose of Si or B limits itself, and that just one layer of a compound film can react in a cycle, and mixes freely. It also assumes that H and a co-reactant's own species don't crowd the precursor's, though in DFT's layers they do. Many windows rest on that, so a note gives rev-vdW-DF2's value with shared crowding where it differs. Each cycle has its own list of steps, whose choice can change a carbon-bearing precursor's growth hundreds of times, and decide whether there is any. A full layer can jam, since a step's products need their whole size in it, which can give a false lack of growth. Growth can be very sensitive to those sizes: making one residue 7% smaller cut one cycle's a hundredfold, and giving fragments that differ only in H their own sizes, in place of one, moved some onsets by over 200 K, in several functionals alike. Growth counts as the film's where it's near its composition, the precursor doesn't go on depositing with its residues, and no one foreign solid stays favoured, with over one atom a nm² of its foreign elements on the face, through all the doses (in unlimited growth, the precursor's) of the last cycle, or of most of the last ones where they swing. One usually is after some dose, so a real film may be impure. Growth doesn't count as self-limited where a longer dose of the precursor, or of a co-reactant with Al or Zn, was found to raise the deposit steeply, to several layers. All four functionals put every checked deposition from a halide, a carbonyl or RuO4 too far uphill, by about half of its enthalpy's mean size, so a lack of growth, or etching, may be false even where they agree. This model missed our pass mark against published processes (70% of each outcome right, and temperatures within 50 K, better than guessing their median and 75% in order). So did an earlier version, whose cases guided its changes. It ran at its own doses, on flat faces, and is fitted to no case, but wasn't built blind to any. Growth counted, self-limited or not, at any temperature that the paper tried, unless one foreign solid stayed favoured. The figures are rev-vdW-DF2's. Its new cases are too few for a pass. Of 6 processes that grew the metal, it grew it in 3, but all of those are just old cases with one more dose. In 6 that grew an oxide or a nitride, it grew no metal, but nothing else either. For 7 precursors, its temperatures of decomposition were a mean 219 K from the published ones (42% of the absolute temperature; +162 K with its sign), or 120 K (23%; +40 K) if their carbon can become graphite, against 85 K for guessing their median. Many of the published ones are only upper bounds, and one is disputed. On the old cases, which are no test of the changes, it grew the metal in 19 of the 24 that did (RPBE in 4, and rev-vdW-DF2 in 2 if every adsorbate crowds every other), and wrongly in 3 of the 11 that didn't. It was off by 78 K (16%; +58 K) in 18 lowest reported temperatures of growth, against 47 K for guessing, and by 267 K (50%; +255 K) in 8 of decomposition, or 126 K (24%; +37 K) with graphite, against 86 K. Temperatures outside 50 to 650 °C count as those ends, and without graphite 9 of the 15 precursors didn't decompose below 650 °C. Most of the processes that grew the metal burn the ligands of Ru, Rh or Ir, and none confirms the model's growth from a chloride, or of a silicide or an aluminide. The model also missed our pass mark on published processes for Co, Cu, Ni, Pt, W and four nitrides, with no silicide or aluminide among them. They were listed beforehand, but the model was then changed after runs on closely related cycles, and a few weren't calculated. In rev-vdW-DF2 it grew the metal in 13 of 15 that did (7 if every adsorbate crowds every other, and 4 in RPBE), though two of those were only a Cu precursor's own decomposition. The count stayed at 13 until more of nitrogen's steps were added, which made it 14, but that came after these results had been seen, so the gain is no test. It grew the metal in just 2 of 12 more that had been set aside as poorer tests. It grew a conducting nitride in 2 of 10 that did, and only from 450 °C. Of 28 that gave an oxide, another nitride or nothing, it wrongly grew the conductor in 11 (4 with that crowding), and nothing in 14. With O₂ or O₃ as the only co-reactant, all 12 processes of Co, Cu, Ni and W really gave oxides, but it gave the metal in 7. It was off by a mean 122 K (23% of the absolute temperature; +89 K with its sign) in 11 lowest reported temperatures of growth, most of all on the nitrides, against 79 K for guessing their median. In 11 temperatures of decomposition, many only bounds and none on Cu or Ni, it was off by 264 K (51%; +264 K), or 135 K (26%; +84 K) with graphite, against 66 K. Those figures count as 650 °C the 2 that didn't grow below that, and the 7 that didn't decompose (1 with graphite)."], "members": [{"member": "(CH3)2NNH2", "note": "None up to 923 K in RPBE. With shared crowding, 598 K. At 325 °C rev-vdW-DF2 favours solid C after Ti(CH3)2Cp2, by 0.86 eV an atom. The model keeps such atoms on top, for another dose to remove, so a real film may be less pure, or that solid. On a nitride the model has only some of the states through which a real cycle may run, and the metal has to lose its halogens and organic ligands before it joins the film. That can decide the outcome, so a lack of growth may be false. The precursor's carbon has no sink in the model's main runs, so any that stays shuts the face, and limits the growth by assumption. A lack of deposition by the precursor alone, or a window's upper end, is therefore no sign that it's stable. In the other limit, if its carbon can also become graphite with no barrier, which may be too easy, the precursor alone still stops up to 650 °C in rev-vdW-DF2. Other residues, or fragments that don't reach bare C, can still shut the face, so that is no sign of stability either.", "rev-vdW-DF2": 523.0, "r²SCAN+rVV10": 573.0, "optB88-vdW": 523.0}, {"member": "(CH3)3CNH2", "note": "None up to 923 K in rev-vdW-DF2, optB88-vdW and RPBE. The cycles already deposit from 573 K in optB88-vdW (solid C), and only the favouring of that solid keeps this from counting. How much of it would form wasn't calculated. On a nitride the model has only some of the states through which a real cycle may run, and the metal has to lose its halogens and organic ligands before it joins the film. That can decide the outcome, so a lack of growth may be false. In rev-vdW-DF2 a deposit of another composition grows at 450 to 650 °C, which doesn't count as the film. At 450 °C the solids gain 0.095 N for each Ti. The precursor's carbon has no sink in the model's main runs, so any that stays shuts the face, and limits the growth by assumption. A lack of deposition by the precursor alone, or a window's upper end, is therefore no sign that it's stable. In the other limit, if its carbon can also become graphite with no barrier, which may be too easy, the precursor alone still stops up to 650 °C in rev-vdW-DF2. Other residues, or fragments that don't reach bare C, can still shut the face, so that is no sign of stability either. At 525 °C in r²SCAN+rVV10 the cycles don't settle, but swing, and their mean is given. Such swings need the model's uniform layer, and may not be real.", "r²SCAN+rVV10": 798.0}, {"member": "H2 and then NH3", "note": "None up to 923 K in RPBE. With shared crowding, 673 K. The cycles already deposit from 548 K in rev-vdW-DF2 (solid C), and only the favouring of that solid keeps this from counting. How much of it would form wasn't calculated. On a nitride the model has only some of the states through which a real cycle may run, and the metal has to lose its halogens and organic ligands before it joins the film. That can decide the outcome, so a lack of growth may be false. The precursor's carbon has no sink in the model's main runs, so any that stays shuts the face, and limits the growth by assumption. A lack of deposition by the precursor alone, or a window's upper end, is therefore no sign that it's stable. In the other limit, if its carbon can also become graphite with no barrier, which may be too easy, the precursor alone still stops up to 650 °C in rev-vdW-DF2. Other residues, or fragments that don't reach bare C, can still shut the face, so that is no sign of stability either.", "rev-vdW-DF2": 698.0, "r²SCAN+rVV10": 598.0, "optB88-vdW": 573.0}, {"member": "N2H4", "note": "None up to 923 K in RPBE. At 375 °C rev-vdW-DF2 favours solid C after Ti(CH3)2Cp2, by 0.88 eV an atom. The model keeps such atoms on top, for another dose to remove, so a real film may be less pure, or that solid. On a nitride the model has only some of the states through which a real cycle may run, and the metal has to lose its halogens and organic ligands before it joins the film. That can decide the outcome, so a lack of growth may be false. The precursor's carbon has no sink in the model's main runs, so any that stays shuts the face, and limits the growth by assumption. A lack of deposition by the precursor alone, or a window's upper end, is therefore no sign that it's stable. In the other limit, if its carbon can also become graphite with no barrier, which may be too easy, the precursor alone still stops up to 650 °C in rev-vdW-DF2. Other residues, or fragments that don't reach bare C, can still shut the face, so that is no sign of stability either.", "rev-vdW-DF2": 598.0, "r²SCAN+rVV10": 673.0, "optB88-vdW": 623.0}, {"member": "NH3", "note": "None up to 923 K in RPBE. The cycles already deposit from 548 K in rev-vdW-DF2 (solid C), and only the favouring of that solid keeps this from counting. How much of it would form wasn't calculated. On a nitride the model has only some of the states through which a real cycle may run, and the metal has to lose its halogens and organic ligands before it joins the film. That can decide the outcome, so a lack of growth may be false. The precursor's carbon has no sink in the model's main runs, so any that stays shuts the face, and limits the growth by assumption. A lack of deposition by the precursor alone, or a window's upper end, is therefore no sign that it's stable. In the other limit, if its carbon can also become graphite with no barrier, which may be too easy, the precursor alone still stops up to 650 °C in rev-vdW-DF2. Other residues, or fragments that don't reach bare C, can still shut the face, so that is no sign of stability either.", "rev-vdW-DF2": 698.0, "r²SCAN+rVV10": 598.0, "optB88-vdW": 573.0}, {"member": "NH3 and then H2", "note": "None up to 923 K in RPBE. With shared crowding, 573 K. The cycles already deposit from 548 K in rev-vdW-DF2 (solid C) and 598 K in r²SCAN+rVV10 (solid C), and only the favouring of that solid keeps this from counting. How much of it would form wasn't calculated. At 400 °C rev-vdW-DF2 favours solid TiC after Ti(CH3)2Cp2, by 1.04 eV an atom; and C after NH3, by 0.15 eV an atom. The model keeps such atoms on top, for another dose to remove, so a real film may be less pure, or that solid. On a nitride the model has only some of the states through which a real cycle may run, and the metal has to lose its halogens and organic ligands before it joins the film. That can decide the outcome, so a lack of growth may be false. The precursor's carbon has no sink in the model's main runs, so any that stays shuts the face, and limits the growth by assumption. A lack of deposition by the precursor alone, or a window's upper end, is therefore no sign that it's stable. In the other limit, if its carbon can also become graphite with no barrier, which may be too easy, the precursor alone still stops up to 650 °C in rev-vdW-DF2. Other residues, or fragments that don't reach bare C, can still shut the face, so that is no sign of stability either.", "rev-vdW-DF2": 648.0, "r²SCAN+rVV10": 623.0, "optB88-vdW": 548.0}], "agreement": {"margin": 25.0, "all methods": {"on_each_member's_sign": {"agree": 5, "disagree": 0}, "on_each_pair's_order": {"agree": 1, "disagree": 3, "too_close_to_tell": 6}}, "rev-vdW-DF2 against r²SCAN+rVV10": {"on_each_member's_sign": {"agree": 5, "disagree": 0}, "on_each_pair's_order": {"agree": 2, "disagree": 3, "too_close_to_tell": 5}, "mean_difference": 20.0, "mean_absolute_difference_as_percent_of_the_mean_size": 11.4, "mean_absolute_difference_in_changes_between_members_as_percent_of_their_mean_size": 222.2}, "optB88-vdW against r²SCAN+rVV10": {"on_each_member's_sign": {"agree": 5, "disagree": 0}, "on_each_pair's_order": {"agree": 4, "disagree": 0, "too_close_to_tell": 6}, "mean_difference": -45.0, "mean_absolute_difference_as_percent_of_the_mean_size": 7.3, "mean_absolute_difference_in_changes_between_members_as_percent_of_their_mean_size": 55.6}}}, {"quantity": "the width of the film's window of self-limited growth up to 400 °C, in K (25 for each temperature in it)", "methods_and_checks": ["Our own mean-field simulations of thermal ALD on one face of the film, every 25 °C from 50 to 650 °C, with rate constants from plane-wave DFT: rev-vdW-DF2's structures and vibrations, and each functional's single points. Doses are 10 Pa of the precursor for 2 s and 100 Pa of each co-reactant for 10 s. optB88-vdW is close kin to rev-vdW-DF2, and RPBE has no dispersion, which can give a molecule a false barrier to landing. The model has only the film's own surface and buries free carbon only where a quantity says so, so it can miss the decomposition that ends a real window. It assumes that by-products never return, so that an uphill cycle can run, that a dose of Si or B limits itself, and that just one layer of a compound film can react in a cycle, and mixes freely. It also assumes that H and a co-reactant's own species don't crowd the precursor's, though in DFT's layers they do. Many windows rest on that, so a note gives rev-vdW-DF2's value with shared crowding where it differs. Each cycle has its own list of steps, whose choice can change a carbon-bearing precursor's growth hundreds of times, and decide whether there is any. A full layer can jam, since a step's products need their whole size in it, which can give a false lack of growth. Growth can be very sensitive to those sizes: making one residue 7% smaller cut one cycle's a hundredfold, and giving fragments that differ only in H their own sizes, in place of one, moved some onsets by over 200 K, in several functionals alike. Growth counts as the film's where it's near its composition, the precursor doesn't go on depositing with its residues, and no one foreign solid stays favoured, with over one atom a nm² of its foreign elements on the face, through all the doses (in unlimited growth, the precursor's) of the last cycle, or of most of the last ones where they swing. One usually is after some dose, so a real film may be impure. Growth doesn't count as self-limited where a longer dose of the precursor, or of a co-reactant with Al or Zn, was found to raise the deposit steeply, to several layers. All four functionals put every checked deposition from a halide, a carbonyl or RuO4 too far uphill, by about half of its enthalpy's mean size, so a lack of growth, or etching, may be false even where they agree. This model missed our pass mark against published processes (70% of each outcome right, and temperatures within 50 K, better than guessing their median and 75% in order). So did an earlier version, whose cases guided its changes. It ran at its own doses, on flat faces, and is fitted to no case, but wasn't built blind to any. Growth counted, self-limited or not, at any temperature that the paper tried, unless one foreign solid stayed favoured. The figures are rev-vdW-DF2's. Its new cases are too few for a pass. Of 6 processes that grew the metal, it grew it in 3, but all of those are just old cases with one more dose. In 6 that grew an oxide or a nitride, it grew no metal, but nothing else either. For 7 precursors, its temperatures of decomposition were a mean 219 K from the published ones (42% of the absolute temperature; +162 K with its sign), or 120 K (23%; +40 K) if their carbon can become graphite, against 85 K for guessing their median. Many of the published ones are only upper bounds, and one is disputed. On the old cases, which are no test of the changes, it grew the metal in 19 of the 24 that did (RPBE in 4, and rev-vdW-DF2 in 2 if every adsorbate crowds every other), and wrongly in 3 of the 11 that didn't. It was off by 78 K (16%; +58 K) in 18 lowest reported temperatures of growth, against 47 K for guessing, and by 267 K (50%; +255 K) in 8 of decomposition, or 126 K (24%; +37 K) with graphite, against 86 K. Temperatures outside 50 to 650 °C count as those ends, and without graphite 9 of the 15 precursors didn't decompose below 650 °C. Most of the processes that grew the metal burn the ligands of Ru, Rh or Ir, and none confirms the model's growth from a chloride, or of a silicide or an aluminide. The model also missed our pass mark on published processes for Co, Cu, Ni, Pt, W and four nitrides, with no silicide or aluminide among them. They were listed beforehand, but the model was then changed after runs on closely related cycles, and a few weren't calculated. In rev-vdW-DF2 it grew the metal in 13 of 15 that did (7 if every adsorbate crowds every other, and 4 in RPBE), though two of those were only a Cu precursor's own decomposition. The count stayed at 13 until more of nitrogen's steps were added, which made it 14, but that came after these results had been seen, so the gain is no test. It grew the metal in just 2 of 12 more that had been set aside as poorer tests. It grew a conducting nitride in 2 of 10 that did, and only from 450 °C. Of 28 that gave an oxide, another nitride or nothing, it wrongly grew the conductor in 11 (4 with that crowding), and nothing in 14. With O₂ or O₃ as the only co-reactant, all 12 processes of Co, Cu, Ni and W really gave oxides, but it gave the metal in 7. It was off by a mean 122 K (23% of the absolute temperature; +89 K with its sign) in 11 lowest reported temperatures of growth, most of all on the nitrides, against 79 K for guessing their median. In 11 temperatures of decomposition, many only bounds and none on Cu or Ni, it was off by 264 K (51%; +264 K), or 135 K (26%; +84 K) with graphite, against 66 K. Those figures count as 650 °C the 2 that didn't grow below that, and the 7 that didn't decompose (1 with graphite)."], "members": [{"member": "(CH3)2NNH2", "note": "With shared crowding, 100 K. At 325 °C rev-vdW-DF2 favours solid C after Ti(CH3)2Cp2, by 0.86 eV an atom. The model keeps such atoms on top, for another dose to remove, so a real film may be less pure, or that solid. On a nitride the model has only some of the states through which a real cycle may run, and the metal has to lose its halogens and organic ligands before it joins the film. That can decide the outcome, so a lack of growth may be false. The precursor's carbon has no sink in the model's main runs, so any that stays shuts the face, and limits the growth by assumption. A lack of deposition by the precursor alone, or a window's upper end, is therefore no sign that it's stable. In the other limit, if its carbon can also become graphite with no barrier, which may be too easy, the precursor alone still stops up to 650 °C in rev-vdW-DF2. Other residues, or fragments that don't reach bare C, can still shut the face, so that is no sign of stability either.", "rev-vdW-DF2": 175.0, "r²SCAN+rVV10": 25.0, "optB88-vdW": 175.0, "RPBE": 0.0}, {"member": "(CH3)3CNH2", "note": "On a nitride the model has only some of the states through which a real cycle may run, and the metal has to lose its halogens and organic ligands before it joins the film. That can decide the outcome, so a lack of growth may be false. In rev-vdW-DF2 a deposit of another composition grows at 450 to 650 °C, which doesn't count as the film. At 450 °C the solids gain 0.095 N for each Ti. The precursor's carbon has no sink in the model's main runs, so any that stays shuts the face, and limits the growth by assumption. A lack of deposition by the precursor alone, or a window's upper end, is therefore no sign that it's stable. In the other limit, if its carbon can also become graphite with no barrier, which may be too easy, the precursor alone still stops up to 650 °C in rev-vdW-DF2. Other residues, or fragments that don't reach bare C, can still shut the face, so that is no sign of stability either. At 525 °C in r²SCAN+rVV10 the cycles don't settle, but swing, and their mean is given. Such swings need the model's uniform layer, and may not be real.", "rev-vdW-DF2": 0.0, "r²SCAN+rVV10": 0.0, "optB88-vdW": 0.0, "RPBE": 0.0}, {"member": "H2 and then NH3", "note": "With shared crowding, 25 K. On a nitride the model has only some of the states through which a real cycle may run, and the metal has to lose its halogens and organic ligands before it joins the film. That can decide the outcome, so a lack of growth may be false. The precursor's carbon has no sink in the model's main runs, so any that stays shuts the face, and limits the growth by assumption. A lack of deposition by the precursor alone, or a window's upper end, is therefore no sign that it's stable. In the other limit, if its carbon can also become graphite with no barrier, which may be too easy, the precursor alone still stops up to 650 °C in rev-vdW-DF2. Other residues, or fragments that don't reach bare C, can still shut the face, so that is no sign of stability either.", "rev-vdW-DF2": 0.0, "r²SCAN+rVV10": 100.0, "optB88-vdW": 50.0, "RPBE": 0.0}, {"member": "N2H4", "note": "At 375 °C rev-vdW-DF2 favours solid C after Ti(CH3)2Cp2, by 0.88 eV an atom. The model keeps such atoms on top, for another dose to remove, so a real film may be less pure, or that solid. On a nitride the model has only some of the states through which a real cycle may run, and the metal has to lose its halogens and organic ligands before it joins the film. That can decide the outcome, so a lack of growth may be false. The precursor's carbon has no sink in the model's main runs, so any that stays shuts the face, and limits the growth by assumption. A lack of deposition by the precursor alone, or a window's upper end, is therefore no sign that it's stable. In the other limit, if its carbon can also become graphite with no barrier, which may be too easy, the precursor alone still stops up to 650 °C in rev-vdW-DF2. Other residues, or fragments that don't reach bare C, can still shut the face, so that is no sign of stability either.", "rev-vdW-DF2": 100.0, "r²SCAN+rVV10": 25.0, "optB88-vdW": 75.0, "RPBE": 0.0}, {"member": "NH3", "note": "On a nitride the model has only some of the states through which a real cycle may run, and the metal has to lose its halogens and organic ligands before it joins the film. That can decide the outcome, so a lack of growth may be false. The precursor's carbon has no sink in the model's main runs, so any that stays shuts the face, and limits the growth by assumption. A lack of deposition by the precursor alone, or a window's upper end, is therefore no sign that it's stable. In the other limit, if its carbon can also become graphite with no barrier, which may be too easy, the precursor alone still stops up to 650 °C in rev-vdW-DF2. Other residues, or fragments that don't reach bare C, can still shut the face, so that is no sign of stability either.", "rev-vdW-DF2": 0.0, "r²SCAN+rVV10": 50.0, "optB88-vdW": 50.0, "RPBE": 0.0}, {"member": "NH3 and then H2", "note": "With shared crowding, 75 K. At 400 °C rev-vdW-DF2 favours solid TiC after Ti(CH3)2Cp2, by 1.04 eV an atom; and C after NH3, by 0.15 eV an atom. The model keeps such atoms on top, for another dose to remove, so a real film may be less pure, or that solid. On a nitride the model has only some of the states through which a real cycle may run, and the metal has to lose its halogens and organic ligands before it joins the film. That can decide the outcome, so a lack of growth may be false. The precursor's carbon has no sink in the model's main runs, so any that stays shuts the face, and limits the growth by assumption. A lack of deposition by the precursor alone, or a window's upper end, is therefore no sign that it's stable. In the other limit, if its carbon can also become graphite with no barrier, which may be too easy, the precursor alone still stops up to 650 °C in rev-vdW-DF2. Other residues, or fragments that don't reach bare C, can still shut the face, so that is no sign of stability either.", "rev-vdW-DF2": 50.0, "r²SCAN+rVV10": 75.0, "optB88-vdW": 125.0, "RPBE": 0.0}], "agreement": {"margin": 25.0, "all methods but RPBE": {"on_each_member's_sign": {"agree": 1, "disagree": 0, "too_close_to_tell": 5}, "on_each_pair's_order": {"agree": 1, "disagree": 4, "too_close_to_tell": 10}}, "all methods": {"on_each_member's_sign": {"agree": 0, "disagree": 0, "too_close_to_tell": 6}, "on_each_pair's_order": {"agree": 0, "disagree": 4, "too_close_to_tell": 11}}, "r²SCAN+rVV10 against rev-vdW-DF2": {"on_each_member's_sign": {"agree": 1, "disagree": 0, "too_close_to_tell": 5}, "on_each_pair's_order": {"agree": 1, "disagree": 4, "too_close_to_tell": 10}, "mean_difference": -8.33, "mean_absolute_difference_as_percent_of_the_mean_size": 123.1, "mean_absolute_difference_in_changes_between_members_as_percent_of_their_mean_size": 134.7}, "optB88-vdW against rev-vdW-DF2": {"on_each_member's_sign": {"agree": 3, "disagree": 0, "too_close_to_tell": 3}, "on_each_pair's_order": {"agree": 9, "disagree": 1, "too_close_to_tell": 5}, "mean_difference": 25.0, "mean_absolute_difference_as_percent_of_the_mean_size": 61.5, "mean_absolute_difference_in_changes_between_members_as_percent_of_their_mean_size": 57.1}, "RPBE against rev-vdW-DF2": {"on_each_member's_sign": {"agree": 0, "disagree": 0, "too_close_to_tell": 6}, "on_each_pair's_order": {"agree": 0, "disagree": 0, "too_close_to_tell": 15}, "mean_difference": -54.2, "mean_absolute_difference_as_percent_of_the_mean_size": 100.0, "mean_absolute_difference_in_changes_between_members_as_percent_of_their_mean_size": 100.0}}}]}